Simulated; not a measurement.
{"property": "binding of a point defect to a dislocation", "host": "Mo", "host_structure": "bcc", "dislocation": "⟨100⟩ edge dislocation", "burgers_vector": "⟨100⟩, 3.13 Å long", "line": "⟨011⟩", "glide_plane": "{011}", "defect": "interstitial Cl", "series": ["Interstitials at the ⟨100⟩ edge dislocation in Mo, by defect", "Interstitial Cl at the dislocations of Mo, by dislocation", "Interstitial Cl at the ⟨100⟩ edge dislocation in bcc elements, by host"], "definition": "The defect's energy in the perfect crystal less that at its best place found at the core, each over the same cell without it, so that a positive value means attraction. The defect is defined by the atoms added and removed, and may take any shape.", "cell": "A periodic cell of 588 atoms, 8.9 Å long along the line, has two straight dislocations of opposite sign. Each lies 20 Å from the nearest other, and the cell was strained to cancel its mean normal stresses across the line, which leaves shear stresses of up to 0.5 GPa. One dislocation takes the defect.", "method": "Plane-wave PAW DFT in our DFT code, at 0 K, with no vibrations or spin–orbit coupling. Every run has a cutoff of 330 eV (the middle of its fade, and below the program's default for many elements) and Gaussian smearing of 0.25 eV. PBEsol relaxed the structures, at its own lattice. The values in r²SCAN and RPBE are single points on those, scaled to each one's own volume. Each supercell's energy follows our DFT code's search for lower electronic states, magnetic ones included. The reference is a perfect supercell of 252 atoms with the same length along the line. Forces are under 0.02 eV/Å, with the atoms over 11 Å across the line from the defect held, on a 1×1×2 k-mesh that is shifted by a quarter step. Half-shifted meshes of 2×2×7 and 3×3×7 in the two cells, run from the same moments with no new search, change PBEsol's binding by +0.01 eV, which is added to each method's value. They also decide between places within 0.08 eV.", "search": "At the core the learned potential PET-MAD made 88 relaxations, from unlike hollows and other places and from random leaps. DFT relaxed 2 structures: the lowest of those. The perfect crystal was searched likewise, with 3 in DFT.", "known_errors": "This kind of calculation narrowly missed its check against measurements. r²SCAN gave 9 of 13 bindings within a factor of 1.5 (median error 18%), while H in Al, N in Fe, O in Ta and Ag in Al were 36 to 70% too weak. Differences between like cases had 13 of 16 signs right, but a median error of 53%, where 50% was allowed. That covers only the hosts Al, Fe, Ni, Cu, Ag, Ta and W. In a test with embedded-atom potentials, this cell bound a vacancy 3% more strongly in W and 0% more strongly in Fe than a cell over twice as wide. In 5 DFT repeats, a line at least half as long again changed the binding by 0.015 eV (3%) on average. In 11 random cases, a search twice as wide and from another seed changed none by over 0.03 eV (3%). On nine bindings in Al, Cu, Mo and W, eight of them in smaller cells, r²SCAN in VASP differed by 0.012 eV (2%) on average, and by at most 0.035 eV (9%). On 27 in Al, Nb and Ta it differed by 0.029 eV (4%) on average, and most for Fe, whose moments differed too: by 0.12 eV (14%) in Ta, and by 0.23 eV in Nb, where our DFT code found no binding. In 58 tests of r²SCAN, PBEsol and RPBE on small cells, these settings gave forces within 0.5% of those at 600 eV with the default cores.", "binding_energy_eV": {"PBEsol": 6.43, "r²SCAN": 6.59, "RPBE": 6.12}, "agreement": "All find attraction. They span 0.47 eV, or 7% of their mean size.", "by_place": {"about": "PBEsol's binding at each unlike place that it relaxed, on the relaxations' mesh, plus the finer meshes' change of the best place's binding. So the other rows can be 0.1 eV off.", "columns": ["x from the core's middle (Å)", "y", "the clean site's volume (% over the crystal's)", "nearest atoms", "binding (eV)"], "rows": [[0.8, 0.9, 10.3, "7 Mo at 2.42–2.76 Å", 6.43], [-0.8, 1.0, 12.1, "7 Mo at 2.39–2.96 Å", 6.08]]}, "structures_in_PBEsol": {"about": "Of the main states. Atoms are given in Å from the guest, with z along the line, and at the core y normal to {011}. The crystal's nearest neighbours are 2.71 Å apart. An interstitial's clean site is the six nearest atoms of the clean cell. A Löwdin charge depends on its basis, and suits only a comparison of the two places.", "clean_core": {"atoms_unlike_the_crystal's_by_common_neighbour_analysis_in_4.43_ang_of_line": {"other": 12}}, "at_the_core": {"ang_from_the_core's_middle": 1.2, "side": "away from the extra half-plane (stretched)", "clean_site's_Voronoi_volume_percent_over_the_crystal's": 10.3, "nearest_atoms": "7 Mo at 2.42–2.76 Å", "host_atoms_that_moved_over_0.3_bonds": 2, "Lowdin_charge_e": 0.13, "moment_added_to_the_cell_muB": 0.0, "atoms": ["Cl 0.00 0.00 0.00", "Mo 0.01 0.16 2.42", "Mo 0.02 2.25 -0.94", "Mo 2.38 0.21 -0.76", "Mo -2.38 0.27 -0.77", "Mo -1.39 -2.17 -0.73", "Mo 1.44 -2.23 -0.73", "Mo 0.02 -2.32 1.49", "Mo 1.90 2.29 1.50", "Mo -1.90 2.32 1.50", "Mo 0.00 0.24 -3.50", "Mo 0.02 -2.26 -2.91", "Mo -2.79 -1.96 1.50", "Mo 2.82 -2.01 1.50"]}, "in_the_perfect_crystal": {"nearest_atoms": "4 Mo at 2.16–2.17 Å", "host_atoms_that_moved_over_0.3_bonds": 0, "Lowdin_charge_e": 0.5, "moment_added_to_the_cell_muB": 0.0, "atoms": ["Cl 0.00 0.00 0.00", "Mo 0.03 -2.04 0.71", "Mo -1.95 0.69 0.63", "Mo 1.98 0.68 0.59", "Mo 0.07 0.75 -2.04", "Mo 0.04 0.56 2.72", "Mo -1.55 -1.64 -1.67", "Mo 0.03 2.80 0.49", "Mo 1.63 -1.64 -1.67", "Mo -1.59 -1.66 2.78", "Mo -3.14 -1.69 0.55", "Mo -3.14 0.59 -1.72", "Mo 1.65 -1.67 2.78", "Mo -1.58 2.83 -1.70", "Mo 3.20 -1.69 0.55", "Mo 3.21 0.59 -1.73", "Mo 1.65 2.84 -1.71"]}}, "run_times": ["PBEsol relaxation of the host alone in the dipole's cell, with a search for lower electronic states, in our DFT code (588 atoms): 166 s on one H200.", "a search of a defect's sites and shapes, with the learned potential PET-MAD, 2 runs (252 to 588 atoms): 316 to 547 s each on 16 vCPUs (AMD EPYC).", "PBEsol relaxation of the defect in the dipole's cell, with a search for lower electronic states, in our DFT code, 2 runs (589 atoms): 192 to 198 s each on one H100.", "PBEsol relaxation of the host after the guest has left, in the dipole's cell, with a search for lower electronic states, in our DFT code (588 atoms): 185 s on one H100.", "PBEsol single point of the host alone in the dipole's cell, on a finer mesh, in our DFT code (588 atoms): 70 s on one H200.", "PBEsol single point of the defect in the dipole's cell, on a finer mesh, in our DFT code (589 atoms): 88 s on one H100.", "r²SCAN single point of the defect in the dipole's cell, with a search for lower electronic states, in our DFT code (589 atoms): 260 s on one H100.", "r²SCAN single point of the host alone in the dipole's cell, with a search for lower electronic states, in our DFT code (588 atoms): 254 s on one H200.", "RPBE single point of the defect in the dipole's cell, with a search for lower electronic states, in our DFT code (589 atoms): 147 s on one H100.", "RPBE single point of the host alone in the dipole's cell, with a search for lower electronic states, in our DFT code (588 atoms): 136 s on one H200.", "PBEsol relaxation of the host alone in the perfect supercell, with a search for lower electronic states, in our DFT code (252 atoms): 1,207 s on 16 vCPUs (AMD EPYC).", "PBEsol relaxation of the defect in the perfect supercell, with a search for lower electronic states, in our DFT code, 3 runs (253 atoms): 36 to 41 s each on one H100.", "PBEsol single point of the host alone in the perfect supercell, on a finer mesh, in our DFT code (252 atoms): 23 s on one H200.", "PBEsol single point of the defect in the perfect supercell, on a finer mesh, in our DFT code (253 atoms): 32 s on one H100.", "r²SCAN single point of the defect in the perfect supercell, with a search for lower electronic states, in our DFT code (253 atoms): 60 s on one H100.", "r²SCAN single point of the host alone in the perfect supercell, with a search for lower electronic states, in our DFT code (252 atoms): 2,073 s on 16 vCPUs (AMD EPYC).", "RPBE single point of the defect in the perfect supercell, with a search for lower electronic states, in our DFT code (253 atoms): 36 s on one H100.", "RPBE single point of the host alone in the perfect supercell, with a search for lower electronic states, in our DFT code (252 atoms): 1,298 s on 16 vCPUs (AMD EPYC)."]}